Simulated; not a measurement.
{"property": "nucleation of a metal on a surface: a small cluster, flat against heaped", "metal": "Au", "atoms": 3, "substrate": "bare RuO₂(110)", "series": ["Au clusters on bare RuO₂(110), by the number of atoms", "Clusters of 3 atoms on bare RuO₂(110), by the metal", "Clusters of 3 Au atoms, by the substrate"], "slab": "The slab was cut from the bulk crystal, with 3 trilayers. The lowest is held at the bulk's places. Its cell has 108 atoms. This slab's lowest state is magnetic in r²SCAN+rVV10, and more weakly so in RPBE, which wasn't checked against a measurement.", "method": "Plane-wave PAW DFT, with a dipole correction, a 3×3 k-mesh and 0.15 eV of Gaussian smearing, from which the energies are extrapolated to none. PBEsol (cutoff 510 eV) chose the structures. r²SCAN+rVV10 (570 eV) and RPBE (510 eV) relaxed those again wherever they give a value, with no wider search. All are on r²SCAN+rVV10's lattice. In the DFT code each final energy had a search for lower electronic states with collinear spins, which doesn't try every magnetic order. There is no spin–orbit, zero-point or thermal term, and no vibrations were calculated. The free atom is in each method's lowest state, which needn't be the real atom's.", "search": "The learned potentials PET-MAD-S v1.6.0 and PET-OMat-S v1.0.0 (with D3) and a third one relaxed 370 random, grown and altered starts, and any that split or came within 4.3 Å of its periodic image was dropped. PBEsol at 450 eV on a 2×2 k-mesh shifted off Γ began to relax 17 of their low structures, and went on with 5, of which 2 had the full settings. A potential also chose some of the relaxations' steps, but every structure here ends on DFT's own forces (at most 0.06 eV/Å, or 0.08 in the other relaxed methods). In RPBE the lone adatom is a lower one, at another site or spin than the one that is printed, from a separate search for its diffusion in the same cell. The clusters had no such search, so that is left out of the agreement on the binding's sign.", "definitions": "A cluster is heaped if an atom sits on top of others, or stands over 1.2 Å above one and clearly further from the slab, so an upright one counts. Any other is called flat, and can be tilted, puckered or even three-dimensional. Either may be a saddle. One under which a bond of the slab has parted counts apart, as reacted. Reactions, alloying and defects weren't searched for. But for their difference, the energies are of the lower of flat and heaped, and a positive binding is a gain.", "known_errors": "This method missed our own marks against measurements. In r²SCAN+rVV10, dimers' binding on metals had a median error of 47% (0.09 eV; always guessing the measured median gives 34%), too strong in 6 of 14, with the right sign in 10 of 11 changes over 0.1 eV. Lone atoms' binding, nearly all on metals, had a median error of 26% (0.53 eV; always guessing the measured median gives 15%), too strong in 21 of 26, with the right sign in 48 of 62 changes over 0.1 eV. Whether the flat cluster of six is the lower gave the observed wetting in 50 of 59 pairs, and wrongly said 'wets' in 9 and 'does not wet' in 0, while guessing that metals alone are wetted gets 50. No nitride, silica or passivated face was among these. A search of twice the effort from another seed, on 25 random pairs of this sort, ended over 0.1 eV lower for 8 of 129 structures and as much higher for 1 (by at most 1.2 eV, or 11% of that one's binding against free atoms). It found 6 forms that the first hadn't, and missed 3. With a denser mesh (and a metal one layer thicker) or a wider sheet, the binding per atom of 12 clusters of four against free atoms moved by at most 0.09 eV (2%). Heaped less flat moved by at most 0.11 eV (10% of its mean size), but for one case whose new search missed the lowest heap, by 2.0 eV.", "doubts": ["Some of these results are doubtful; see the notes after them."], "energies_eV": {"heaped less flat, for the whole cluster (positive if flat is lower)": {"PBEsol": -0.22, "r²SCAN+rVV10": -0.1, "RPBE": -0.6}, "binding per atom, against lone adatoms": {"PBEsol": 0.89, "r²SCAN+rVV10": 0.9, "RPBE": 0.77}, "binding of the last atom, against a lone adatom": {"PBEsol": 1.01, "r²SCAN+rVV10": 0.99, "RPBE": 1.13}, "energy per atom over the bulk metal": {"PBEsol": 0.96, "r²SCAN+rVV10": 1.04, "RPBE": 0.54}, "binding per atom, against free atoms": {"PBEsol": 2.78, "r²SCAN+rVV10": 2.78, "RPBE": 1.92}}, "agreement_on_the_sign": {"heaped less flat, for the whole cluster (positive if flat is lower)": "all 3 methods agree", "binding per atom, against lone adatoms": "all 2 methods agree"}, "structures_in_PBEsol": {"surface_cell_ang": [[11.25, 0.0], [-4.16, 10.45]], "flat": {"shape": "planar", "raised_atoms": 0, "distances_between_neighbours_ang": [2.59, 2.67, 2.67], "each_atom's_nearest_in_the_slab_ang": ["Ru 2.70", "O 2.09", "O 2.09"], "heights_over_the_clean_slab's_highest_atom_but_H_ang": [1.41, 1.25, 1.25], "largest_move_of_a_slab_atom_but_H_ang": 0.24, "bader_charge_e": 0.4, "atoms'_Hirshfeld_moments_muB": [0.0, 0.0, 0.0], "moment_of_the_cell_muB": 3.6, "work_function_eV": 5.22, "binding_within_the_cluster_lifted_off_and_frozen_eV": 4.15, "binding_of_that_frozen_cluster_to_the_slab_eV": 3.96, "distance_to_its_periodic_image_ang": 8.6, "atoms_from_its_middle_ang": ["Au 1.29 -0.88 0.11", "Au -1.37 -0.63 -0.05", "Au 0.09 1.51 -0.05"], "nearest_slab_atoms_ang": ["O -2.69 -1.90 -1.07", "O 0.77 3.20 -1.07", "Ru 1.61 -1.09 -2.56", "O 1.02 0.78 -2.58", "O -0.35 -1.23 -2.58", "Ru -0.95 0.65 -2.56", "O -2.92 0.53 -2.46", "O -1.57 2.52 -2.45", "Ru 2.07 2.41 -2.41", "Ru -1.48 -2.81 -2.41"]}, "heaped": {"shape": "planar", "raised_atoms": 1, "distances_between_neighbours_ang": [2.56, 2.56, 2.68], "each_atom's_nearest_in_the_slab_ang": ["O 4.50", "O 2.03", "O 2.03"], "heights_over_the_clean_slab's_highest_atom_but_H_ang": [3.55, 1.37, 1.37], "largest_move_of_a_slab_atom_but_H_ang": 0.25, "bader_charge_e": 0.46, "atoms'_Hirshfeld_moments_muB": [0.0, 0.0, 0.0], "moment_of_the_cell_muB": 3.6, "work_function_eV": 4.89, "binding_within_the_cluster_lifted_off_and_frozen_eV": 4.17, "binding_of_that_frozen_cluster_to_the_slab_eV": 4.16, "distance_to_its_periodic_image_ang": 9.9, "atoms_from_its_middle_ang": ["Au 0.00 0.00 1.45", "Au 0.75 1.11 -0.73", "Au -0.75 -1.11 -0.73"], "nearest_slab_atoms_ang": ["O 1.68 2.48 -1.90", "O -1.69 -2.48 -1.90", "Ru 0.00 0.00 -3.29", "O -1.98 -0.11 -3.28", "O 0.62 -1.88 -3.28", "O 1.98 0.11 -3.28", "O -0.63 1.88 -3.28"]}}, "lone_adatom": {"binding_against_the_free_atom_eV": {"PBEsol": 1.88, "r²SCAN+rVV10": 1.88, "RPBE": 1.15}, "in_PBEsol": {"each_atom's_nearest_in_the_slab_ang": ["O 2.18"], "heights_over_the_clean_slab's_highest_atom_but_H_ang": [1.18], "largest_move_of_a_slab_atom_but_H_ang": 0.23, "bader_charge_e": 0.11, "atoms'_Hirshfeld_moments_muB": [0.0], "moment_of_the_cell_muB": 4.6, "work_function_eV": 5.28}}, "free_atom's_unpaired_electrons": {"PBEsol": 1.0, "r²SCAN+rVV10": 1.0, "RPBE": 1.0}, "bulk_metal_cohesive_energy_eV": {"PBEsol": 3.73, "r²SCAN+rVV10": 3.82, "RPBE": 2.46}, "clean_slab_in_PBEsol": {"work_function_eV": 5.39}, "other_runs": "Those of the lone adatom, the clean slab and the other references are in this pair's record of two atoms, and each smaller cluster's in its own.", "notes_on_the_results": {"doubts": ["The clean slab is magnetic in PBEsol, r²SCAN+rVV10 and RPBE, which may be an artefact, and the energies there include whatever of that magnetism the metal quenches."]}, "run_times": ["relaxations with a learned potential, and not DFT, 4 runs (111 atoms): 1 to 17 s each on one shared H100.", "search for a cluster's structures on the learned potential PET-MAD-S v1.6.0 (111 atoms): 578 s on 8 vCPUs (AMD EPYC).", "search for a cluster's structures on the learned potential PET-OMat-S v1.0.0 (111 atoms): 609 s on 8 vCPUs (AMD EPYC).", "PBEsol points of a first look at a cluster, in the DFT code, 8 runs (111 atoms): 142 to 864 s each on 16 vCPUs (AMD EPYC, AMD EPYC 9755, Intel Xeon, Intel Xeon 6975P-C, Intel Xeon Platinum 8488C).", "PBEsol points of a first look at a cluster (first steps chosen on PET-MAD-S v1.6.0, corrected to them), in the DFT code, 3 runs (111 atoms): 157 to 408 s each on 16 vCPUs (AMD EPYC, Intel Xeon 6975P-C).", "PBEsol points of a first look at a cluster (first steps chosen on PET-OMat-S v1.0.0, corrected to them), in the DFT code, 6 runs (111 atoms): 89 to 582 s each on 16 vCPUs (AMD EPYC, AMD EPYC 9755, Intel Xeon, Intel Xeon 6975P-C).", "PBEsol points that relax a cluster (first steps chosen on PET-MAD-S v1.6.0, corrected to them), in the DFT code (111 atoms): 899 s on 16 vCPUs (Intel Xeon).", "PBEsol points that relax a cluster, in the DFT code, 2 runs (111 atoms): 591 to 619 s each on 16 vCPUs (Intel Xeon).", "PBEsol points that relax a cluster (first steps chosen on PET-OMat-S v1.0.0, corrected to them), in the DFT code (111 atoms): 226 s on 16 vCPUs (Intel Xeon).", "PBEsol points that relax a cluster, with the search for lower states, in the DFT code (111 atoms): 1,132 s on 32 vCPUs (Intel Xeon).", "PBEsol points that relax a cluster, with the search for lower states (first steps chosen on PET-OMat-S v1.0.0, corrected to them), in the DFT code (111 atoms): 445 s on 32 vCPUs (AMD EPYC).", "r²SCAN+rVV10 points that relax a cluster, with the search for lower states, in the DFT code (111 atoms): 1,151 s on 32 vCPUs (AMD EPYC).", "RPBE points that relax a cluster, with the search for lower states, in the DFT code (111 atoms): 725 s on 32 vCPUs (AMD EPYC).", "PBEsol single points of a cluster lifted off its slab, with the search for lower states, in the DFT code, 2 runs (3 atoms): 31 to 44 s each on 8 vCPUs (Intel Xeon).", "r²SCAN+rVV10 points that relax a cluster, with the search for lower states (first steps chosen on PET-OMat-S v1.0.0, corrected to them), in the DFT code (111 atoms): 597 s on 32 vCPUs (AMD EPYC).", "RPBE points that relax a cluster, with the search for lower states (first steps chosen on PET-OMat-S v1.0.0, corrected to them), in the DFT code (111 atoms): 835 s on 32 vCPUs (AMD EPYC)."]}